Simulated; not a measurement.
{"formula": "YRuGeSi", "space_group": "P2_1/m", "property": "plasma frequency and Fermi velocity", "method": {"name": "r²SCAN", "program": "The DFT code and BoltzTraP2 26.3.1", "known_error": "In our tests on 28 metals, its plasma frequencies missed the measured ones by 13% in the median and were mostly too high, most of all in the magnets Fe and FeSn, at 1.7 and 2.6 times the measured."}, "notes": ["BoltzTraP2 interpolated the bands from 408 irreducible k-points. The sums over the Fermi surface are at 300 K, without spin–orbit coupling. The plasma frequency is Drude's, unscreened. All electrons are taken to have one mean free path λ, which isn't calculated. Correlations that make electrons heavier are left out."], "structure": {"cell": {"a": 4.407, "b": 4.082, "c": 8.277, "beta": 101.05}, "sites": [["Y", "2e", 0.1048, 0.25, 0.2087], ["Ru", "2e", 0.3798, 0.25, 0.609], ["Ge", "2e", 0.4355, 0.25, 0.9045], ["Si", "2e", 0.8347, 0.25, 0.506]], "relaxed_in": "r²SCAN", "starting_structure": "a guess, made by putting other elements into another crystal's structure, and relaxing or resizing it with learned potentials"}, "values": {"plasma_frequency_eV": 3.73, "rms_fermi_velocity_1e5_m_per_s": 5.31, "resistivity_times_mean_free_path_1e-16_ohm_m2": 21.1, "lowest_plasma_frequency_eV": 2.9, "highest_plasma_frequency_eV": 4.14, "resistivity_times_mean_free_path_along_best_axis_1e-16_ohm_m2": 17.9, "resistivity_times_mean_free_path_along_worst_axis_1e-16_ohm_m2": 32.1}, "ground_state": {"method": "r²SCAN", "program": "dft", "energy_above_hull_meV_per_atom": 0, "magnetic_order": "none"}, "notes_on_the_results": {"notes": ["The plasma frequency is 4.14 eV normal to the bc plane, 4.01 along b and 2.90 along c, with a root mean square of 3.73. On their own k-mesh, these sums have 0.34 states per eV and atom at the Fermi level.", "The resistivity times λ is 17.9 × 10⁻¹⁶ Ω m² at 2° from the normal to the bc plane, 18.2 along b and 32.1 at 2° from c, with a harmonic mean of 21.1."]}, "run_times": {"this_property": ["r²SCAN single point with band energies, 3 runs (8 atoms, 320 k-points): from 14 s (bands at 408 k-points) to 23 s (bands at 320 k-points) on 16 vCPUs, summing to 55 s.", "BoltzTraP2, band interpolation and Boltzmann transport, 2 runs (8 atoms, 4 bands): 5 s (155 irreducible k-points) and 6 s (408 irreducible k-points) on 4 vCPUs (AMD EPYC).", "Together these used 15 vCPU-minutes."]}}